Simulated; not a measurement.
{"formula": "RbLa2NbO6", "space_group": "C2/m", "property": "effective masses", "method": {"name": "r²SCAN without spin–orbit coupling or phonons, as the bare bands' conductivity masses, averaged over each edge's carriers at 300 K", "program": "The DFT code and BoltzTraP2 26.3.1"}, "notes": ["A carrier's mass is the harmonic mean over directions.", "The distance to the next band is the least at one k-point, among the states within 0.1 eV of the edge.", "Coordinates of k are in the reciprocal axes of the conventional cell.", "The remaining notes are on the crystal's structure and ground state.", "In a wide-gap oxide of Ti, V, Nb, Ta, Mo or W, the gap in r²SCAN is typically 0 to 15% below the measured edge of absorption, by our tests."], "caution": "Some of these results are doubtful; see the notes after them.", "structure": {"cell": {"a": 12.926, "b": 5.825, "c": 8.966, "beta": 106.24}, "sites": [["Rb", "4i", 0.1182, 0, 0.4779], ["La", "4i", 0.1303, 0, 0.9306], ["La", "4i", 0.4125, 0, 0.7957], ["Nb", "4i", 0.3411, 0, 0.2928], ["O", "4g", 0, 0.2518, 0], ["O", "4i", 0.3303, 0, 0.4926], ["O", "8j", 0.0513, 0.2728, 0.7149], ["O", "8j", 0.2364, 0.2305, 0.1694]], "relaxed_in": "r²SCAN", "starting_structure": "a guess, made by putting other elements into another crystal's structure, and relaxing or resizing it with learned potentials"}, "values": {"electron_mass_mₑ": 3.0, "electron_masses_by_direction_mₑ": {"along b": 1.4, "at 8° from the normal to the bc plane": 4.5, "at 8° from c": 15}, "electron_density_of_states_mass_mₑ": 4.4, "effective_density_of_conduction_states_at_300_K_per_cm3": 2.3e+20, "conduction_bottom_at": "zone-boundary point k = (1, 0, 0)", "distance_to_the_next_conduction_band_eV": 0.16, "hole_mass_mₑ": 7.0, "hole_masses_by_direction_mₑ": {"along b": 3.8, "along a": 7.2, "normal to the ab plane": 40}, "hole_density_of_states_mass_mₑ": 14, "effective_density_of_valence_states_at_300_K_per_cm3": 1.3e+21, "valence_top_at": "near k = (0.64, 0, 0.14)", "distance_to_the_next_valence_band_eV": 0.0}, "ground_state": {"method": "r²SCAN", "program": "dft", "energy_above_hull_meV_per_atom": 0, "magnetic_order": "none"}, "notes_on_the_results": {"notes": ["HSE06 puts the conduction bottom at zone-boundary point k = (1, 0, −0.5), so the electrons' masses may differ from these.", "HSE06 puts the valence top at zone-boundary point k = (0.5, 0.5, −0.5), so the holes' masses may differ from these."], "on_the_method": {"known_error": "We have no test on bands as narrow as its electrons' and holes', whose masses depend strongly on the functional, and whose real carriers often hop as small polarons."}}, "run_times": {"this_property": ["r²SCAN single point with band energies, 4 runs (20 atoms, 30 k-points): from 8 s (bands at 57 k-points) to 29 s (bands at 320 k-points) on 16 vCPUs (AMD EPYC), summing to 92 s.", "r²SCAN single point with band energies, 2 runs (20 atoms, 30 k-points): 11 s (bands at 2 k-points) and 18 s (bands at 14 k-points) on 4 vCPUs.", "BoltzTraP2, band interpolation and Boltzmann transport (20 atoms, 10 bands, 325 irreducible k-points): 6 s on 4 vCPUs (Intel Xeon).", "Together these used 27 vCPU-minutes."]}}